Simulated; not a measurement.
{"formula": "Hf10AuSn7", "space_group": "P-31m", "property": "Bader charges", "method": {"name": "r²SCAN, with Bader's analysis of the density", "program": "our DFT code", "known_error": "In our tests on over 100 crystals, our DFT code's and VASP's mean charges of an element differed by 0.01 e in the median, and by about 0.3 e at most, in perchlorates, where our DFT code's match a calculation with all the electrons."}, "notes": ["Sites are numbered by element in the order of the structure's list, and are given only where an element's atoms differ by 0.05 e or more.", "A Bader charge is not an oxidation state: in a salt it's usually smaller, and in an alloy it also counts how the atoms share the space.", "Our own script averages the atoms' charges, and gives any maximum of the density on a bond between two like atoms of a non-metal or metalloid to those atoms.", "Electrons between the atoms, as in an electride, count as an atom's unless the density has a maximum there.", "The values leave out spin–orbit coupling."], "values": {"mean_charges_e": {"Hf": 1.13, "Au": -1.55, "Sn": -1.4}, "charges_of_unlike_sites_e": {"Hf1": 0.92, "Hf2": 0.9, "Hf3": 1.28, "Sn1": -0.97, "Sn2": -1.47}, "mean_basin_volumes_Å3": {"Hf": 16.8, "Au": 24.0, "Sn": 27.3}}, "structure": {"cell": {"a": 8.688, "c": 5.868}, "sites": [["Hf", "2c", "1/3", "2/3", 0], ["Hf", "2d", "1/3", "2/3", 0.5], ["Hf", "6k", 0.2788, 0, 0.248], ["Au", "1a", 0, 0, 0], ["Sn", "1b", 0, 0, 0.5], ["Sn", "6k", 0.3852, 0, 0.7496]], "relaxed_in": "r²SCAN", "starting_structure": "a guess, made by putting other elements into another crystal's structure, and relaxing or resizing it with learned potentials"}, "ground_state": {"method": "r²SCAN", "program": "our DFT code", "energy_above_hull_meV_per_atom": 0, "magnetic_order": "none"}, "run_times": {"this_property": ["Our DFT code, r²SCAN single point with Bader charges (18 atoms, 324 k-points): 32 s on 16 vCPUs (Intel Xeon)."]}}